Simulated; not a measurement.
{"formula": "Ca2PdSi3", "space_group": "P6/mmm", "property": "Bader charges", "method": {"name": "r²SCAN, with Bader's analysis of the density", "program": "our DFT code", "known_error": "In our tests on over 100 crystals, our DFT code's and VASP's mean charges of an element differed by 0.01 e in the median, and by about 0.3 e at most, in perchlorates, where our DFT code's match a calculation with all the electrons."}, "notes": ["Sites are numbered by element in the order of the structure's list, and are given only where an element's atoms differ by 0.05 e or more.", "A Bader charge is not an oxidation state: in a salt it's usually smaller, and in an alloy it also counts how the atoms share the space.", "Our own script averages the atoms' charges, and gives any maximum of the density on a bond between two like atoms of a non-metal or metalloid to those atoms.", "Electrons between the atoms, as in an electride, count as an atom's unless the density has a maximum there."], "structure": {"cell": {"a": 8.225, "c": 4.218}, "sites": [["Ca", "1a", 0, 0, 0], ["Ca", "3f", 0.5, 0, 0], ["Pd", "2d", "1/3", "2/3", 0.5], ["Si", "6m", 0.1651, 0.3302, 0.5]], "relaxed_in": "r²SCAN", "starting_structure": "a guess, made by putting other elements into another crystal's structure, and relaxing or resizing it with learned potentials"}, "values": {"mean_charges_e": {"Ca": 1.42, "Pd": -1.15, "Si": -0.56}, "charges_of_unlike_sites_e": {"Ca1": 1.38, "Ca2": 1.43}, "mean_basin_volumes_Å3": {"Ca": 13.7, "Pd": 26.2, "Si": 23.3}}, "ground_state": {"method": "r²SCAN", "program": "our DFT code", "energy_above_hull_meV_per_atom": 0, "magnetic_order": "none"}, "run_times": {"this_property": ["Our DFT code, r²SCAN single point with Bader charges (12 atoms, 432 k-points): 19 s on 4 vCPUs (AMD EPYC)."]}}